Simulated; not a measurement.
{"formula": "La3InSn6", "space_group": "Cmmm", "property": "Bader charges", "method": {"name": "r²SCAN, with Bader's analysis of the density", "program": "our DFT code", "known_error": "In our tests on over 100 crystals, our DFT code's and VASP's mean charges of an element differed by 0.01 e in the median, and by about 0.3 e at most, in perchlorates, where our DFT code's match a calculation with all the electrons."}, "notes": ["Sites are numbered by element in the order of the structure's list, and are given only where an element's atoms differ by 0.05 e or more.", "A Bader charge is not an oxidation state: in a salt it's usually smaller, and in an alloy it also counts how the atoms share the space.", "Our own script averages the atoms' charges, and gives any maximum of the density on a bond between two like atoms of a non-metal or metalloid to those atoms.", "Electrons between the atoms, as in an electride, count as an atom's unless the density has a maximum there.", "The values leave out spin–orbit coupling."], "values": {"mean_charges_e": {"La": 1.34, "In": -0.22, "Sn": -0.63}, "charges_of_unlike_sites_e": {"La1": 1.27, "La2": 1.38, "Sn1": -0.55, "Sn2": -0.53, "Sn3": -0.83}, "mean_basin_volumes_Å3": {"La": 23.8, "In": 25.5, "Sn": 31.8}}, "structure": {"cell": {"a": 4.604, "b": 26.532, "c": 4.712}, "sites": [["La", "2a", 0, 0, 0], ["La", "4i", 0, 0.182, 0], ["In", "2c", 0.5, 0, 0.5], ["Sn", "4i", 0, 0.4082, 0], ["Sn", "4j", 0, 0.0921, 0.5], ["Sn", "4j", 0, 0.2863, 0.5]], "relaxed_in": "r²SCAN", "starting_structure": "a guess, made by putting other elements into another crystal's structure, and relaxing or resizing it with learned potentials"}, "ground_state": {"method": "r²SCAN", "program": "our DFT code", "energy_above_hull_meV_per_atom": 8, "magnetic_order": "none"}, "run_times": {"this_property": ["Our DFT code, r²SCAN single point with Bader charges (10 atoms, 432 k-points): 16 s on 16 vCPUs (AMD EPYC)."]}}